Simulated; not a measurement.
{"material": "P6₃/mmc BaAgP(0001) on R-3c Ga₂O₃(0001)", "family": "junctions of semiconductors and insulators", "design": {"substrate": "Ga2O3 R-3c", "film": "BaAgP", "fit": 1}, "method": "One abrupt interface between two stoichiometric slabs in vacuum, at 0 K, with the film strained to the substrate. Indices are on the axes of each space group's standard setting. Each crystal was relaxed beforehand in r²SCAN+rVV10 in VASP. The learned potential PET-MAD ranked its faces and endings, and with D3 chose the arrangement, and but for magnetic metals and some other magnets set the film's thinning and inner displacements and each slab's far face, which DFT holds as they are. r²SCAN+rVV10 in our DFT code (PAW, 480 eV, dipole correction) relaxed up to 6 Å on each side of the interface, and the same atoms of each slab alone, for up to three pairs of endings. The values are those of the pair with the highest work of separation less the cost of its two cuts, which is the potential's less what the bare slabs gain in DFT. Band edges are those of the unstrained bulk crystals in HSE06, plus any spin–orbit shift from r²SCAN in VASP, lined up by the atoms' potentials in each slab's middle, and followed to the interface along any field there.", "check_against_measurements": {"summary": "The valence offsets were compared with published measurements on 103 pairs, whatever face was measured, and the conduction offsets on 40, many of them derived from measured gaps. They were 0.91 and 0.93 eV off (root mean square). Half of the valence offsets were within 0.38 eV, but 19 missed by over 1 eV, and the worst by 3.9 eV. Sorted afterwards, those with a face that is said to be made neutral by a partly filled plane, or with a warning of a field, did no better than predicting no change, and those with a gap of over 6 eV were about 1.2 eV off. The work and the dipole are unchecked. About a fifth of the library was added after this comparison: most of its magnets, ordered alloys and semimetals, every crystal of over 24 atoms, and those with Pr, Nd or a noble gas.", "properties": {"valence offset": {"bar": "missed, with a mean error in a change of 0.92 eV, against a bar of 0.35 and 1.76 for predicting no change", "least_change_taken_as_resolved": "0.95 eV"}, "conduction offset": {"bar": "missed, with a mean error in a change of 0.70 eV, against a bar of 0.35 and 1.42 for predicting no change", "least_change_taken_as_resolved": "0.95 eV"}}}, "known_limit": "Our DFT code often warns that a k-mesh, which is shifted off Γ, lacks the crystal's symmetry. For 107 bulk crystals with that warning, the HSE06 gaps were within 0.1 eV of VASP's. Its effect on the slabs is untested.", "warnings": ["Nothing tests how far the two crystals would react in time, or whether this interface could be grown. Other faces, endings or oxygen contents can give very different values."], "caution": "Some of these results are doubtful; see the notes after them.", "substrate": {"formula": "Ga2O3", "space_group": "R-3c", "lattice_lengths_A": [4.985, 4.985, 13.421], "face": "(0001)", "cells_in_the_ending": 1, "outer_planes_before_relaxing": "Ga, O₃ at 0.8 Å, Ga at 1.6 Å, Ga at 2.2 Å", "on_the_relaxed_bare_face": "each element's outermost atom lies at a depth of 0.0 Å for Ga and 0.1 Å for O", "hse06_gap_eV": 4.63, "r2scan_rvv10_gap_without_spin_orbit_coupling_eV": 3.53, "spin_orbit_coupling_included": true, "bare_ionisation_energy_eV": 7.95, "bare_electron_affinity_eV": 3.31}, "film": {"formula": "BaAgP", "space_group": "P6_3/mmc", "lattice_lengths_A": [4.484, 4.484, 8.865], "face": "(0001)", "cells_in_the_ending": 2, "outer_planes_before_relaxing": "Ba, Ag₂P₂ at 2.2 Å", "on_the_relaxed_bare_face": "each element's outermost atom lies at a depth of 0.0 Å for Ba, 1.7 Å for P and 1.7 Å for Ag", "note": "The lattice lengths are the unstrained crystal's, and the bare levels the strained film's.", "hse06_gap_eV": 0.73, "r2scan_rvv10_gap_without_spin_orbit_coupling_eV": 0.39, "spin_orbit_coupling_included": true, "bare_ionisation_energy_eV": 2.21, "bare_electron_affinity_eV": 1.48}, "fit": "4 cells of BaAgP(0001) on 3 of Ga₂O₃(0001), with [11-20] along [10-10], in 64.6 Å² and 180 atoms; the film is strained by −3.7% and −3.7% in the plane and +3.4% along its normal", "values": {"valence_offset_eV": 4.32, "conduction_offset_eV": 0.42, "work_of_separation_J_per_m2": 1.28, "shortest_distance_across_A": 2.36, "interface_dipole_eV": -1.42, "alignment": "staggered (type II), with the lower conduction edge in Ga₂O₃ and the higher valence edge in BaAgP"}, "standard_errors": {"valence_offset_eV": 0.2, "conduction_offset_eV": 0.2, "interface_dipole_eV": 0.2}, "definitions": {"valence_offset_eV": "The film's valence edge less the substrate's.", "conduction_offset_eV": "The film's conduction edge less the substrate's.", "work_of_separation_J_per_m2": "The energy to part the interface into two relaxed slabs, with the film still strained.", "shortest_distance_across_A": "The shortest distance between an atom of the substrate and one of the film.", "interface_dipole_eV": "How far joining raises the film's levels against the substrate's, from where a common vacuum level puts them.", "standard_errors": "Rough allowances for tied endings, a field in a slab, charge in r²SCAN's bands or a semimetal's gap on the k-mesh. They aren't statistical, and leave out the method's own error."}, "search": ["the learned potential PET-MAD, with D3's dispersion, relaxed 32 placings, and has a work of separation of 1.53 J/m² for this one", "Ga₂O₃ ends, before relaxing and in one cell of its face, in Ga, O₃ at 0.8 Å, Ga at 1.6 Å, Ga at 2.2 Å", "BaAgP(0001) is made neutral by a partly filled outer plane, and ends, before relaxing and in 2 cells of its face, in Ba, Ag₂P₂ at 2.2 Å"], "other_endings": [], "bonding": "shortest distance across 2.36 Å (P–Ga, the film's atom first); contacts within 1.17 times their covalent radii and 0.7 Å of both atoms' shortest: P–Ga 1.5 per nm² at 2.36 Å, Ba–O 10.8 per nm² at 2.63–3.27 Å, Ba–Ga 1.5 per nm² at 3.36 Å", "structure": {"cell_A": [[0.0, 8.635, 0.0], [-7.478, -4.318, 0.0], [0.0, 0.0, 53.76]], "symbols": "Ga O O O Ga Ga O O O Ga Ga O O O Ga Ga O O O Ga Ga O O O Ga Ga O O O Ga Ga O O O Ga Ga O O O Ga Ga O O O Ga Ga O O O Ga Ga O O O Ga Ga O O O Ga Ga O O O Ga Ga O O O Ga Ga O O O Ga Ga O O O Ga Ga O O O Ga Ga O O O Ga Ga O O O Ga Ga O O O Ga Ga O O O Ga Ga O O O Ga Ga O O O Ga Ga O O O Ga Ba Ag P Ag P Ba Ba Ag P Ag P Ba Ba Ag P Ag P Ba Ba Ag P Ag P Ba Ba Ag P Ag P Ba Ba Ag P Ag P Ba Ba Ag P Ag P Ba Ba Ag P Ag P Ba Ba Ag P Ag P Ba Ba Ag P Ag P Ba", "substrate_atoms": 120, "positions_from_the_learned_potential_A": [[-4.99, 2.88, 6.7], [-3.22, 2.94, 6.84], [-5.92, 4.38, 6.84], [-0.83, 1.32, 6.84], [-2.49, 1.44, 7.73], [-2.49, 4.32, 8.08], [-1.73, 2.78, 9.08], [-4.03, 1.43, 9.08], [-1.72, 0.11, 9.08], [-4.99, 2.88, 9.93], [-2.49, 1.44, 10.5], [-5.74, 1.57, 11.33], [-3.47, 2.88, 11.33], [-5.74, 4.19, 11.33], [-2.49, 4.32, 12.15], [-4.99, 2.88, 12.74], [-4.23, 1.31, 13.56], [-4.01, 4.32, 13.56], [-1.74, 3.01, 13.56], [-2.49, 1.44, 14.39], [-2.49, 4.32, 14.98], [-3.25, 0.13, 15.8], [-0.98, 1.44, 15.8], [-3.25, 2.75, 15.8], [-4.99, 2.88, 16.63], [-2.49, 1.44, 17.21], [-4.19, 4.19, 18.07], [-6.52, 2.91, 18.06], [-4.24, 1.53, 18.07], [-2.46, 4.37, 18.88], [-4.99, 2.87, 19.29], [-3.4, 2.91, 20.46], [-5.86, 4.26, 20.41], [-0.77, 1.29, 20.31], [-2.46, 1.41, 21.4], [-2.44, 4.32, 21.71], [-1.75, 2.81, 22.55], [-4.12, 1.35, 22.59], [-1.64, 0.11, 22.65], [-4.92, 2.86, 21.89], [-0.0, 2.88, 6.7], [-5.71, -1.38, 6.84], [-0.94, 4.38, 6.84], [-3.32, 5.63, 6.84], [-4.99, 5.76, 7.73], [-4.99, 0.0, 8.08], [-4.22, -1.54, 9.08], [-6.53, -2.88, 9.08], [-4.21, 4.42, 9.08], [-0.0, 2.88, 9.93], [-4.99, -2.88, 10.5], [-0.76, 1.57, 11.33], [-5.97, -1.44, 11.33], [-0.76, 4.19, 11.33], [-4.99, -0.0, 12.15], [-0.0, 2.88, 12.74], [-6.72, -3.01, 13.56], [-6.5, -0.0, 13.56], [-4.23, -1.31, 13.56], [-4.99, 5.76, 14.39], [-4.99, -0.0, 14.98], [-5.74, 4.45, 15.8], [-3.47, 5.76, 15.8], [-5.74, -1.57, 15.8], [-0.0, 2.88, 16.63], [-4.99, 5.76, 17.21], [-6.73, -0.11, 18.09], [-1.54, 2.88, 18.1], [-6.71, -2.76, 18.09], [-4.98, -0.05, 18.85], [-0.02, 2.87, 19.49], [-5.73, -1.32, 20.29], [-1.0, 4.33, 20.31], [-3.25, 5.66, 20.36], [-4.98, -2.85, 21.29], [-5.01, -0.06, 21.64], [-4.29, -1.52, 22.68], [-6.6, -2.85, 22.52], [-4.16, 4.43, 22.55], [-0.1, 2.89, 23.34], [-2.49, 7.2, 6.7], [-0.73, 7.26, 6.84], [-3.43, 0.06, 6.84], [-5.82, 1.32, 6.84], [-0.0, 5.76, 7.73], [-0.0, 0.0, 8.08], [-6.71, 2.78, 9.08], [-1.54, 5.75, 9.08], [-6.7, 0.11, 9.08], [-2.49, -1.44, 9.93], [-0.0, 5.76, 10.5], [-3.25, 5.89, 11.33], [-0.98, 7.2, 11.33], [-3.25, -0.13, 11.33], [-0.0, 8.64, 12.15], [-2.49, 7.2, 12.74], [-1.74, 5.63, 13.56], [-1.51, -0.0, 13.56], [-6.72, 3.01, 13.56], [-0.0, 5.76, 14.39], [-0.0, 8.64, 14.98], [-0.76, 4.45, 15.8], [-5.97, 1.44, 15.8], [-0.76, 7.07, 15.8], [-2.49, 7.2, 16.63], [-0.0, 5.76, 17.21], [-1.75, -0.13, 18.07], [-3.99, -1.46, 18.06], [-1.72, 5.91, 18.07], [-0.04, 0.02, 18.88], [-2.48, -1.43, 19.46], [-0.77, 7.3, 20.37], [-3.44, -0.03, 20.38], [-5.76, 1.43, 20.42], [-0.03, 5.75, 21.34], [-0.0, 0.02, 21.69], [-6.64, 2.87, 22.63], [-1.53, 5.71, 22.64], [-6.7, 0.05, 22.52], [-2.5, -1.43, 22.71], [-2.09, 7.32, 47.06], [-0.9, 5.16, 45.05], [-3.48, 0.84, 45.31], [-4.85, 3.0, 45.34], [-7.24, 3.0, 44.84], [-2.29, -1.32, 42.83], [-5.92, 0.84, 42.84], [-3.48, 0.85, 40.55], [-0.99, 5.16, 40.55], [-7.22, 3.01, 40.55], [-4.73, 3.01, 40.55], [-2.24, 7.32, 38.25], [-5.97, 0.85, 38.25], [-0.99, 5.16, 35.96], [-3.48, 0.85, 35.96], [-4.73, 3.01, 35.96], [-7.22, 3.01, 35.96], [-2.24, 7.32, 33.67], [-5.97, 0.85, 33.67], [-3.48, 0.85, 31.38], [-0.99, 5.16, 31.38], [-7.22, 3.01, 31.38], [-4.73, 3.01, 31.38], [-2.19, 7.33, 29.03], [-6.01, 0.85, 29.08], [-1.11, 5.16, 26.48], [-3.5, 0.83, 27.17], [-4.64, 3.0, 27.03], [-7.21, 2.99, 26.97], [-5.76, 1.13, 24.67], [-2.09, 3.0, 47.06], [-0.9, 0.84, 45.05], [-3.48, 5.16, 45.31], [-4.85, -1.32, 45.34], [-7.24, -1.31, 44.84], [-2.29, 3.0, 42.83], [-5.92, 5.16, 42.84], [-3.48, 5.16, 40.55], [-0.99, 0.85, 40.55], [-7.22, -1.31, 40.55], [-4.73, -1.31, 40.55], [-2.24, 3.01, 38.25], [-5.97, 5.16, 38.25], [-0.99, 0.85, 35.96], [-3.48, 5.16, 35.96], [-4.73, -1.31, 35.96], [-7.22, -1.31, 35.96], [-2.24, 3.01, 33.67], [-5.97, 5.16, 33.67], [-3.48, 5.16, 31.38], [-0.99, 0.85, 31.38], [-7.22, -1.31, 31.38], [-4.73, -1.31, 31.38], [-2.16, 3.0, 29.04], [-6.02, 5.16, 29.08], [-1.07, 0.8, 26.46], [-3.5, 5.19, 27.21], [-4.69, -1.3, 26.71], [-7.33, -1.35, 25.76], [-5.51, 4.93, 24.67]], "relaxed_positions_A": [[-4.99, 2.88, 6.7], [-3.22, 2.94, 6.84], [-5.92, 4.38, 6.84], [-0.83, 1.32, 6.84], [-2.49, 1.44, 7.73], [-2.49, 4.32, 8.08], [-1.73, 2.78, 9.08], [-4.03, 1.43, 9.08], [-1.72, 0.11, 9.08], [-4.99, 2.88, 9.93], [-2.49, 1.44, 10.5], [-5.74, 1.57, 11.33], [-3.47, 2.88, 11.33], [-5.74, 4.19, 11.33], [-2.49, 4.32, 12.15], [-4.99, 2.88, 12.74], [-4.23, 1.31, 13.56], [-4.01, 4.32, 13.56], [-1.74, 3.01, 13.56], [-2.49, 1.44, 14.39], [-2.49, 4.32, 14.98], [-3.25, 0.13, 15.8], [-0.98, 1.44, 15.8], [-3.25, 2.75, 15.8], [-4.99, 2.88, 16.63], [-2.49, 1.44, 17.21], [-4.2, 4.18, 18.03], [-6.51, 2.91, 18.02], [-4.25, 1.54, 18.02], [-2.47, 4.37, 18.88], [-5.0, 2.87, 19.28], [-3.4, 2.92, 20.4], [-5.87, 4.27, 20.34], [-0.79, 1.29, 20.27], [-2.47, 1.4, 21.38], [-2.44, 4.34, 21.71], [-1.74, 2.81, 22.48], [-4.1, 1.35, 22.53], [-1.66, 0.09, 22.58], [-4.92, 2.86, 21.86], [-0.0, 2.88, 6.7], [-5.71, -1.38, 6.84], [-0.94, 4.38, 6.84], [-3.32, 5.63, 6.84], [-4.99, 5.76, 7.73], [-4.99, 0.0, 8.08], [-4.22, -1.54, 9.08], [-6.53, -2.88, 9.08], [-4.21, 4.42, 9.08], [-0.0, 2.88, 9.93], [-4.99, -2.88, 10.5], [-0.76, 1.57, 11.33], [-5.97, -1.44, 11.33], [-0.76, 4.19, 11.33], [-4.99, 0.0, 12.15], [0.0, 2.88, 12.74], [-6.72, -3.01, 13.56], [-6.5, 0.0, 13.56], [-4.23, -1.31, 13.56], [-4.99, 5.76, 14.39], [-4.99, 0.0, 14.98], [-5.74, 4.45, 15.8], [-3.47, 5.76, 15.8], [-5.74, -1.57, 15.8], [0.0, 2.88, 16.63], [-4.99, 5.76, 17.21], [-6.72, -0.12, 18.06], [-1.54, 2.88, 18.07], [-6.72, -2.76, 18.05], [-4.97, -0.04, 18.86], [-0.02, 2.87, 19.5], [-5.72, -1.33, 20.25], [-1.0, 4.34, 20.27], [-3.26, 5.64, 20.29], [-4.98, -2.85, 21.28], [-5.0, -0.08, 21.63], [-4.25, -1.52, 22.62], [-6.6, -2.85, 22.46], [-4.17, 4.42, 22.49], [-0.09, 2.89, 23.33], [-2.49, 7.2, 6.7], [-0.73, 7.26, 6.84], [-3.43, 0.06, 6.84], [-5.82, 1.32, 6.84], [-0.0, 5.76, 7.73], [-0.0, 0.0, 8.08], [-6.71, 2.78, 9.08], [-1.54, 5.75, 9.08], [-6.7, 0.11, 9.08], [-2.49, -1.44, 9.93], [-0.0, 5.76, 10.5], [-3.25, 5.89, 11.33], [-0.98, 7.2, 11.33], [-3.25, -0.13, 11.33], [0.0, 8.64, 12.15], [-2.49, 7.2, 12.74], [-1.74, 5.63, 13.56], [-1.51, 0.0, 13.56], [-6.72, 3.01, 13.56], [0.0, 5.76, 14.39], [0.0, 8.64, 14.98], [-0.76, 4.45, 15.8], [-5.97, 1.44, 15.8], [-0.76, 7.07, 15.8], [-2.49, 7.2, 16.63], [0.0, 5.76, 17.21], [-1.75, -0.13, 18.03], [-4.0, -1.45, 18.02], [-1.73, 5.9, 18.03], [-0.04, 0.01, 18.88], [-2.48, -1.44, 19.48], [-0.74, 7.3, 20.3], [-3.46, -0.01, 20.29], [-5.76, 1.42, 20.35], [-0.02, 5.76, 21.34], [-0.02, 0.02, 21.67], [-6.65, 2.85, 22.55], [-1.54, 5.73, 22.59], [-6.7, 0.05, 22.46], [-2.49, -1.44, 23.06], [-2.05, 7.32, 47.02], [-0.85, 5.16, 45.01], [-3.43, 0.84, 45.28], [-4.8, 3.0, 45.3], [-7.2, 3.0, 44.8], [-2.24, -1.31, 42.8], [-5.87, 0.84, 42.8], [-3.44, 0.85, 40.51], [-0.94, 5.17, 40.51], [-7.17, 3.01, 40.51], [-4.68, 3.01, 40.51], [-2.19, 7.32, 38.22], [-5.93, 0.85, 38.22], [-0.94, 5.17, 35.93], [-3.44, 0.85, 35.93], [-4.68, 3.01, 35.93], [-7.17, 3.01, 35.93], [-2.19, 7.32, 33.64], [-5.93, 0.85, 33.64], [-3.44, 0.85, 31.34], [-0.94, 5.17, 31.34], [-7.17, 3.01, 31.34], [-4.68, 3.01, 31.34], [-2.14, 7.32, 29.0], [-5.98, 0.85, 29.05], [-1.1, 5.2, 26.37], [-3.47, 0.83, 27.12], [-4.59, 3.0, 27.01], [-7.19, 3.0, 26.84], [-5.69, 1.11, 24.7], [-2.05, 3.0, 47.02], [-0.85, 0.85, 45.01], [-3.43, 5.16, 45.28], [-4.8, -1.32, 45.3], [-7.2, -1.31, 44.8], [-2.24, 3.0, 42.8], [-5.87, 5.16, 42.8], [-3.44, 5.17, 40.51], [-0.94, 0.85, 40.51], [-7.17, -1.31, 40.51], [-4.68, -1.31, 40.51], [-2.19, 3.01, 38.22], [-5.93, 5.17, 38.22], [-0.94, 0.85, 35.93], [-3.44, 5.17, 35.93], [-4.68, -1.31, 35.93], [-7.17, -1.31, 35.93], [-2.19, 3.01, 33.64], [-5.93, 5.17, 33.64], [-3.44, 5.17, 31.34], [-0.94, 0.85, 31.34], [-7.17, -1.31, 31.34], [-4.68, -1.31, 31.34], [-2.09, 2.99, 28.99], [-5.98, 5.16, 29.06], [-1.08, 0.78, 26.36], [-3.47, 5.18, 27.14], [-4.59, -1.31, 26.65], [-7.35, -1.35, 25.68], [-5.52, 4.91, 24.69]], "largest_force_eV_per_A": 0.114}, "notes_on_the_results": {"warnings": ["Alone, the slab of BaAgP has states deep in its gap, as a face that isn't fully reconstructed does. Its bare levels, the dipole and the work may therefore be far from a real surface's, and so may the line-up where the crystals hardly bond.", "In r²SCAN's narrower gaps the two crystals' bands overlap, so charge that passes between them may make the offsets too small.", "The joined cell has rearranged, moving an atom of Ga in Ga₂O₃ by 1.5 Å, and another search could end elsewhere.", "Relaxation hadn't settled in the joined cell (0.11 eV/Å)."]}, "run_times": ["structure search with the learned potential PET-MAD and D3 (180 atoms): 694 s on 16 vCPUs (AMD EPYC).", "r²SCAN+rVV10 potentials and edges of a bulk crystal in our DFT code, 2 runs (6 to 10 atoms): 5 to 8 s each on 16 vCPUs (AMD EPYC).", "HSE06 band edges of a bulk crystal in our DFT code, 2 runs (6 to 10 atoms): 7 to 8 s each on 16 vCPUs (AMD EPYC).", "r²SCAN+rVV10 relaxation of a slab in our DFT code, 4 runs (60 to 180 atoms): 276 to 5,004 s each on 16 vCPUs (Intel Xeon).", "r²SCAN+rVV10 single point of a slab in our DFT code (180 atoms): 1,404 s on 60 vCPUs (Intel Xeon).", "r²SCAN+rVV10 relaxation of a slab in our DFT code (120 atoms): 74 s on 16 vCPUs (AMD EPYC).", "r²SCAN+rVV10 single point of a slab in our DFT code (120 atoms): 140 s on 16 vCPUs (AMD EPYC).", "r²SCAN+rVV10 single point of a slab in our DFT code (60 atoms): 481 s on 16 vCPUs (Intel Xeon)."]}